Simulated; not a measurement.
{"formula": "GeB3", "space_group": "Imma", "property": "phonon spectrum", "method": {"name": "harmonic phonons by finite displacements in r²SCAN", "program": "The DFT code for the forces and phonopy 4.13 for the interpolation, with our own scripts for the force constants and sums", "known_error": "In our tests of r²SCAN on insulators without moments, the highest optical frequency at Γ, without any longitudinal shift, was typically 1.3% from the measured one (91 crystals) and the entropy at 298 K 1.2% (62), with nine in ten within about 6 and 4%, but one soft polar mode was 30% too low."}, "notes": ["The force constants are from frozen waves at 5 distinct wavevectors, on a superlattice that is at least 12 Å across.", "The LO–TO splitting is from Born charges and ε∞ found by perturbation theory with r²SCAN.", "The optical frequencies at Γ are without the shift of the longitudinal modes.", "The sums over the modes are given whether or not the crystal survives to each temperature, and leave out anharmonicity and thermal expansion.", "An instability between the calculated wavevectors could be missed, as could a weak one to a uniform strain.", "The Debye temperature is that of a Debye spectrum with the same mean frequency, and can lie far from the usual one, which rests on the sound waves.", "The dispersion's lines are in the reciprocal axes of the conventional cell, and run from Γ up to the wave that doubles the primitive cell. A point with * is interpolated, which is least sure for the lowest branches, and can make a real mode imaginary. At ζ = 0 the longitudinal modes have their shift for that direction. Only the lowest and the highest modes are listed, and … stands for the rest.", "Wavevectors q are in the reciprocal axes of the conventional cell. After ≡ comes the shortest equivalent one.", "The remaining notes are on the crystal's structure and ground state.", "The gap in r²SCAN is typically 20 to 30% too narrow, by our tests."], "values": {"has_imaginary_modes": false, "highest_frequency_cm-1": 1051, "optical_frequencies_at_gamma_cm-1": [118, 118, 119, 140, 143, 151, 158, 169, 171, 180, 194, 205, 210, 211, 215, 227, 232, 251, 255, 258, 269, 270, 279, 321, 344, 358, 373, 392, 418, 436, 438, 447, 470, 474, 521, 521, 536, 539, 551, 573, 581, 584, 586, 619, 620, 626, 632, 658, 658, 673, 676, 689, 705, 708, 713, 728, 729, 735, 737, 743, 757, 758, 762, 765, 777, 787, 797, 798, 818, 821, 845, 845, 857, 869, 882, 883, 889, 891, 892, 899, 902, 907, 918, 919, 931, 964, 967, 969, 976, 1015, 1026, 1041, 1049], "highest_longitudinal_frequency_at_gamma_cm-1": 1050, "frequencies_at_zone_boundary_cm-1": {"q = (0, 1/2, 1/2)": [98, 102, 115, 119, 130, 132, 145, 146, 156, 167, 180, 188, 197, 201, 211, 224, 225, 230, 233, 240, 262, 263, 274, 274, 292, 302, 353, 355, 357, 367, 373, 373, 374, 376, 431, 435, 525, 528, 543, 544, 551, 555, 571, 576, 603, 605, 627, 628, 632, 634, 658, 658, 667, 668, 672, 675, 692, 696, 727, 728, 737, 739, 754, 755, 761, 761, 768, 768, 786, 786, 829, 832, 834, 839, 847, 849, 866, 870, 873, 877, 887, 895, 907, 907, 911, 917, 921, 922, 962, 964, 970, 971, 1030, 1032, 1033, 1034], "q = (1/2, 1/2, 0)": [100, 100, 109, 109, 118, 118, 148, 148, 153, 153, 160, 160, 195, 195, 203, 203, 208, 208, 219, 219, 267, 267, 270, 270, 317, 317, 332, 332, 347, 347, 361, 361, 436, 436, 449, 449, 474, 474, 554, 554, 560, 560, 584, 584, 597, 597, 603, 603, 632, 632, 664, 664, 677, 677, 680, 680, 707, 707, 732, 732, 740, 740, 752, 752, 754, 754, 754, 754, 798, 798, 818, 818, 846, 846, 860, 860, 862, 862, 880, 880, 898, 898, 903, 903, 907, 907, 926, 926, 964, 964, 973, 973, 1022, 1022, 1046, 1046], "q = (1/2, 0, 1/2)": [101, 112, 114, 120, 130, 142, 143, 149, 149, 152, 163, 200, 203, 205, 210, 213, 227, 229, 233, 247, 260, 263, 274, 280, 305, 306, 315, 351, 366, 374, 377, 377, 386, 403, 424, 447, 504, 512, 532, 542, 565, 569, 570, 574, 597, 602, 607, 609, 622, 622, 656, 660, 668, 672, 686, 692, 717, 722, 729, 732, 737, 738, 747, 750, 756, 758, 759, 760, 785, 787, 828, 828, 845, 845, 856, 859, 860, 863, 872, 878, 895, 899, 900, 900, 908, 912, 922, 924, 961, 963, 969, 972, 1029, 1031, 1035, 1036], "q = (0, 0, 1) ≡ (0, 1, 0)": [106, 106, 112, 114, 117, 133, 137, 142, 166, 167, 169, 181, 187, 196, 199, 200, 209, 210, 210, 214, 233, 255, 267, 269, 271, 276, 276, 336, 361, 361, 389, 430, 440, 442, 458, 471, 475, 520, 524, 540, 553, 554, 554, 585, 586, 586, 618, 621, 626, 636, 641, 664, 667, 671, 688, 702, 707, 709, 730, 735, 737, 740, 752, 756, 758, 761, 766, 776, 795, 795, 800, 819, 824, 840, 845, 850, 869, 881, 884, 886, 887, 890, 900, 910, 912, 913, 922, 923, 962, 964, 972, 978, 1014, 1032, 1041, 1051]}, "dispersion_cm-1": {"(ζ, 0, 0)": {"ζ = 0": [0, 0, 0, 118, 119, 121, 140, 143, 151, 158, 169, 171, 180, 194, 208, 210, 211, "…", 976, 1015, 1026, 1041, 1049], "ζ = 1/2*": [92, 93, 114, 116, 117, 120, 133, 143, 155, 159, 161, 162, 186, 193, 205, "…", 973, 1020, 1024, 1046, 1046], "ζ = 1": [105, 106, 112, 114, 117, 133, 137, 142, 166, 167, 169, 181, 187, 196, 199, "…", 978, 1014, 1032, 1041, 1050]}, "(0, ζ, 0)": {"ζ = 0": [0, 0, 0, 118, 118, 119, 140, 143, 151, 158, 169, 171, 186, 194, 205, 210, 211, "…", 976, 1015, 1026, 1041, 1050], "ζ = 1/2*": [66, 68, 114, 118, 119, 123, 140, 141, 141, 165, 167, 176, 184, 192, 202, "…", 977, 1014, 1029, 1041, 1050], "ζ = 1": [105, 106, 112, 114, 117, 133, 137, 142, 166, 167, 169, 181, 187, 196, 199, "…", 978, 1014, 1032, 1041, 1050]}, "(0, 0, ζ)": {"ζ = 0": [0, 0, 0, 118, 118, 119, 140, 144, 153, 158, 169, 171, 180, 194, 205, 210, 211, "…", 976, 1015, 1026, 1041, 1049], "ζ = 1/2*": [98, 111, 114, 121, 127, 134, 137, 149, 156, 157, 170, 199, 202, 206, 210, "…", 972, 1031, 1031, 1032, 1035], "ζ = 1": [105, 106, 112, 114, 117, 133, 137, 142, 166, 167, 169, 181, 187, 196, 199, "…", 978, 1014, 1032, 1041, 1050]}}, "density_of_states": {"bin_width_cm-1": 100, "percent_of_modes": [1, 13, 12, 7, 5, 9, 11, 14, 12, 10, 4]}, "mean_frequency_cm-1": 575, "mean_frequency_by_element_cm-1": {"Ge": 204, "B": 698}, "debye_temperature_of_the_mean_frequency_K": 1103, "widest_gap_cm-1": 36, "branch_groups": [{"branches": 88, "range_cm-1": [0, 931], "kinetic_energy_percent": {"B": 73, "Ge": 27}}, {"branches": 4, "range_cm-1": [961, 978], "kinetic_energy_percent": {"B": 99}}, {"branches": 4, "range_cm-1": [1014, 1051], "kinetic_energy_percent": {"B": 100}}], "zero_point_energy_meV_per_atom": 106.9, "vibrational_free_energy_meV_per_atom": {"50 K": 107, "100 K": 106, "200 K": 102, "298 K": 92, "600 K": 36, "1000 K": -87}, "vibrational_entropy_J_per_K_mol_atoms": {"50 K": 0.4, "100 K": 2.2, "200 K": 6.8, "298 K": 11.4, "600 K": 23.7, "1000 K": 35.1}, "isochoric_heat_capacity_J_per_K_mol_atoms": {"50 K": 1.3, "100 K": 4.2, "200 K": 9.4, "298 K": 13.9, "600 K": 20.8, "1000 K": 23.3}, "isochoric_specific_heat_at_298_K_J_per_g_K": 0.53, "mean_on_site_force_constant_N_per_m": {"Ge": 224, "B": 340}, "rms_displacement_along_one_axis_at_298_K_Å": {"Ge": 0.064, "B": 0.061}, "rms_displacement_along_one_axis_at_0_K_Å": {"Ge": 0.037, "B": 0.051}, "rms_displacement_by_axis_at_298_K_Å": {"Ge": {"a": 0.072, "b": 0.056, "c": 0.062}, "B": {"a": 0.061, "b": 0.061, "c": 0.061}}}, "structure": {"cell": {"a": 8.471, "b": 12.801, "c": 6.273}, "sites": [["Ge", "8h", 0, 0.1521, 0.0037], ["Ge", "8i", 0.2262, 0.25, 0.5595], ["B", "8h", 0, 0.0673, 0.7254], ["B", "8h", 0, 0.072, 0.2803], ["B", "16j", 0.1086, 0.1099, 0.5031], ["B", "16j", 0.1749, 0.0015, 0.3449]], "relaxed_in": "r²SCAN", "starting_structure": "a guess, made by putting other elements into another crystal's structure, and relaxing or resizing it with learned potentials"}, "ground_state": {"method": "r²SCAN", "program": "dft", "energy_above_hull_meV_per_atom": 0, "magnetic_order": "none"}, "notes_on_the_results": {"notes": ["The zone's boundary is listed only where a wave doubles the cell. The softest mode there has 96% of its kinetic energy on Ge. Ge moves furthest."]}, "run_times": {"this_property": ["r²SCAN single point, 119 runs: from 14 s (32 atoms, 64 k-points) to 70 s (64 atoms, 32 k-points) on 16 vCPUs (AMD EPYC), summing to 59 min.", "r²SCAN DFPT permittivity and Born charges with their ground state (32 atoms, 72 k-points, further k-points of its own for the field's response): 41 s on 16 vCPUs (AMD EPYC).", "phonopy, phonon spectrum and thermal properties from given force constants (32 atoms): 15 s on 4 vCPUs (AMD EPYC).", "phonopy, phonon density of states from given force constants (32 atoms): 7 s on 4 vCPUs (AMD EPYC).", "phonopy, phonon dispersion from given force constants (32 atoms): 3 s on 4 vCPUs (AMD EPYC).", "Together these used 16 vCPU-hours."]}}